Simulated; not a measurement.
{"formula": "Ti3CuAl2C", "space_group": "Fd-3m", "property": "orbital make-up of the electronic states", "method": {"name": "r²SCAN, with Löwdin's projections of the states", "program": "our DFT code", "known_error": "In our tests on 61 crystals, our DFT code and VASP agreed within 0.05 eV on a centre and 1 point on a share nine times in ten, but another choice of orbitals often changes a share by 10 to 60% of itself, and typically moves a centre by 0.1 eV, or by 0.3 for an early metal's d and 0.7 for a metal's p."}, "notes": ["Our DFT code projects the states on free atoms' orbitals, made orthogonal by Löwdin's method, and our own script averages over energy, so counts and shares are approximate.", "A shell's centre is the mean energy of the middle 80% of its filled states, over all its element's atoms, and its marks are the means around their 10% and 90% points. Its count includes its share of the bonds, so a formally empty shell has one too.", "Energies are from the Fermi level, and states are counted down to −12 eV, or −17 for Ti 3d, Al 3p and C 2p. A shell may have gaps between its marks, so its centre is a mean and needn't be a level. Weight in a distant band can pull a mark far out, and the centre too.", "Densities of states are of both spins, and are converged to about 5%, except beside narrow peaks and in dips. Those at the Fermi level are averaged over about 0.1 eV, so beside a steep edge they take in its tail.", "The rest of the states lies in shells that aren't named, such as most elements' outer s, or in no orbital, as between the atoms. Most metals' empty p shells aren't projected on, so their neighbours' counts and shares take in part of that weight."], "values": {"filled_shells": {"Ti 3d": {"electrons_per_atom": 2.9, "centre_eV": -1.91, "lower_mark_eV": -5.2, "upper_mark_eV": -0.3}, "Cu 3d": {"electrons_per_atom": 9.6, "centre_eV": -4.1, "lower_mark_eV": -4.9, "upper_mark_eV": -3.2}, "Al 3p": {"electrons_per_atom": 2.6, "centre_eV": -3.25, "lower_mark_eV": null, "upper_mark_eV": -0.9}, "C 2p": {"electrons_per_atom": 3.4, "centre_eV": -3.4, "lower_mark_eV": -5.0, "upper_mark_eV": -2.2}}, "states_at_the_fermi_level_per_eV_per_atom": 0.46, "mean_states_per_eV_per_atom_in_ranges_from_the_fermi_level": {"−1.5 to 0 eV": 0.57, "−0.3 to 0 eV": 0.54, "0 to 0.3 eV": 0.6, "0 to 1.5 eV": 0.6}, "shares_at_the_fermi_level_percent": {"Ti 3d": 82, "Al 3p": 9, "Cu 3d": 2, "C 2p": 2, "the rest": 6}, "states_at_the_fermi_level_per_eV_per_atom_of_its_element": {"Ti 3d": 0.88, "Cu 3d": 0.069, "Al 3p": 0.14, "C 2p": 0.055}}, "structure": {"origin_choice": 2, "cell": {"a": 11.492}, "sites": [["Ti", "48f", 0.4403, 0.125, 0.125], ["Cu", "16c", 0, 0, 0], ["Al", "32e", 0.2083, 0.2083, 0.2083], ["C", "16d", 0.5, 0.5, 0.5]], "relaxed_in": "r²SCAN", "starting_structure": "a guess, made by putting other elements into another crystal's structure, and relaxing or resizing it with learned potentials"}, "ground_state": {"method": "r²SCAN", "program": "our DFT code", "energy_above_hull_meV_per_atom": 0, "magnetic_order": "none"}, "notes_on_the_results": {"notes": ["Part of Al 3p lies far down, among the s bands, which pull its lower mark down to −7.4 eV, so that isn't given as a value.", "Within 1.5 eV of the Fermi level the density of states, per eV and atom and averaged over about 0.1 eV, is highest (1.05) at the upper end of that range. Within 1.5 eV of the Fermi level it is lowest (0.31) at −0.80 eV."]}, "run_times": {"this_property": ["Our DFT code, r²SCAN single point with density of states (28 atoms, 6×6×6 k-mesh, 10×10×10 k-mesh for the density of states): 28 s on 16 vCPUs (Intel Xeon)."]}}